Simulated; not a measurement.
{"formula": "TaNi6Al", "space_group": "P4/mmm", "property": "Bader charges", "method": {"name": "r²SCAN, with Bader's analysis of the density", "program": "our DFT code", "known_error": "In our tests on over 100 crystals, our DFT code's and VASP's mean charges of an element differed by 0.01 e in the median, and by about 0.3 e at most, in perchlorates, where our DFT code's match a calculation with all the electrons."}, "notes": ["Sites are numbered by element in the order of the structure's list, and are given only where an element's atoms differ by 0.05 e or more.", "A Bader charge is not an oxidation state: in a salt it's usually smaller, and in an alloy it also counts how the atoms share the space.", "Our own script averages the atoms' charges, and gives any maximum of the density on a bond between two like atoms of a non-metal or metalloid to those atoms.", "Electrons between the atoms, as in an electride, count as an atom's unless the density has a maximum there.", "The values leave out spin–orbit coupling."], "structure": {"cell": {"a": 3.594, "c": 7.097}, "sites": [["Ta", "1a", 0, 0, 0], ["Ni", "1c", 0.5, 0.5, 0], ["Ni", "1d", 0.5, 0.5, 0.5], ["Ni", "4i", 0, 0.5, 0.2542], ["Al", "1b", 0, 0, 0.5]], "relaxed_in": "r²SCAN", "starting_structure": "a guess, made by putting other elements into another crystal's structure, and relaxing or resizing it with learned potentials"}, "values": {"mean_charges_e": {"Ta": 1.37, "Ni": -0.56, "Al": 1.97}, "charges_of_unlike_sites_e": {"Ni1": -0.44, "Ni2": -0.64, "Ni3": -0.57}, "mean_basin_volumes_Å3": {"Ta": 12.1, "Ni": 12.4, "Al": 5.4}}, "ground_state": {"method": "r²SCAN", "program": "our DFT code", "energy_above_hull_meV_per_atom": 0, "magnetic_order": "none"}, "run_times": {"this_property": ["Our DFT code, r²SCAN single point with Bader charges (8 atoms, 968 k-points): 31 s on 4 vCPUs (AMD EPYC)."]}}